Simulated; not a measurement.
{"reaction": "MoF5 + Si2H6 → Mo(SiH3)F4 + SiH3F", "what": "Silylation in the gas: F on Mo changes places with SiH3 on the Si of Si2H6.", "about": "One reaction of two uncharged molecules in the gas. The first is a precursor for atomic layer or chemical vapour deposition, a fragment of one or the product of its earlier exchanges, and the other a co-reactant, etchant, by-product or radical that it may meet. Such reactions run where doses overlap, and are only analogues of those on a surface. The reaction was listed by rule, so the same pair may react faster in another way, and its molecules may never have been made. Each is taken as a monomer, though some, such as BH3 and many of Al's, dimerise. Formulas show which atoms are joined, and no multiple bonds.", "method": {"program": "PySCF 2.15.1, in Gaussian basis sets with density fitting. Elements beyond Kr have scalar-relativistic core potentials, and lighter ones no relativity.", "search": "The learned potential OrbMol-v2 searched each molecule's shapes, conformers and spins. It sought the path from random guesses with the bonds half made, and by drawing the free molecules together, and followed each saddle down on both sides. Isomers of one complex are taken to interconvert freely.", "structures": "The lowest few forms of each molecule and the lowest path's saddles were relaxed in ωB97X-D3(BJ), in def2-TZVP with def2-SVP on C and H. So were that path's intermediates, and the reactants' complex and the deepest one where the potential binds them by over 34 kJ/mol, in one whole spin. That functional also gave the harmonic vibrations (by finite differences), the dipoles, the Mayer bond orders and the Hirshfeld charges, whose free atoms are spherical, spin-restricted Hartree–Fock ones.", "energies": "Single points on those structures in def2-TZVPD, with no counterpoise correction. ωB97M-V is the main method, and each molecule has the spin that is lowest in it. Open shells are unrestricted, and so is a singlet saddle, pair's complex or molecule with a partly filled d shell, where ωB97X-D3(BJ) finds that lower. Those states were tested for stability only in that functional, from which the others start. The d⁰ molecules of Cr, Ru and Os were tested too, unless a doubt says otherwise, but are taken as open shells only where all four functionals prefer that by 8 kJ/mol or more, since exact exchange favours it. Other singlet molecules are restricted and untested. r²SCAN has no exact exchange, and usually puts barriers too low. Spin–orbit coupling is left out, but for the levels of free O, OH and halogen atoms, which are from separate first-order PBE0 runs in our DFT code.", "CCSD(T)": "On restricted Hartree–Fock orbitals with a frozen core, in def2-TZVPP, plus MP2's change on going to def2-QZVPP. It isn't extrapolated to a complete basis. Transition metals' outer s and p shells, and the d shells of Ga to Br and In to I, are correlated in these valence bases with no counterpoise correction, which overbinds their saddles and complexes (by up to 26 kJ/mol, or 39%, in a few tests in MP2).", "thermal_terms": "Ideal gases at 1 bar, of rigid rotors with unscaled harmonic vibrations, each in one conformer. The entropy of modes under about 100 cm⁻¹ is damped by Grimme's formula. All the methods share these terms.", "rates": "Transition-state theory from the free reactants over each saddle, with Eckart's tunnelling. That is in series with their meeting, as hard spheres 5 Å across, and with the products' parting, by detailed balance with such a meeting (or for a single product, with its falling apart at kT/h). They're forward rates, in the limit of high pressure, with any complex in a steady state. An error of 10 kJ/mol changes one eightfold at 300 °C. The shared entropies' error can be tenfold too, and isn't in the spread."}, "known_errors": ["Against measurements on small molecules, ωB97M-V missed three of our five marks. Its reaction enthalpies are off by 7 kJ/mol on average (8%) in 27 cases with no transition metal, which passed, and by 20 (24%) in 14 with one, which missed. Its 16 rates of abstraction are off threefold on average, which passed. Its 12 other rates are off twentyfold, and their changes between like cases by 106%, which missed. The worst are its only two of transition metals: Ti(NMe2)4 with NH3 is ten million times too slow, for no known reason, and Fe(CO)4 with H2, which changes spin, 20,000 times too fast. Its 20 activation energies are off by 7 kJ/mol (42%), which missed. In that order CCSD(T), which lacks that Ti case, is off by 6%, 16%, elevenfold, eightfold and 21%. Four more cases have no calculated rate. Nearly all the rates are of silanes and germanes, and none is of Mo, W, Ru, Rh or Ir, nor of an exchange between centres, a silylation, an addition to an oxo or a transfer of O.", "In 47 random cases with a rate, most of them small, a separate search from other random starts gave one over ten times higher in 1 (2%), by 300,000 times, and over ten times lower in 2.", "DFT refines only the potential's lowest saddle for a stage, unless that fails. "], "molecules": {"MoF5": {"spin": "doublet", "reacting_bonds": ["Mo–F 1.81 Å, order 0.96"], "charges_e": ["Mo +1.08"], "dipole_D": 0.73, "symmetry_number": 2}, "Si2H6": {"spin": "singlet", "reacting_bonds": ["Si–Si 2.33 Å, order 0.95"], "charges_e": ["Si +0.20"], "dipole_D": 0.0, "symmetry_number": 6}, "Mo(SiH3)F4": {"spin": "doublet", "reacting_bonds": ["Mo–Si 2.51 Å, order 1.00"], "charges_e": ["Mo +0.84"], "dipole_D": 1.79, "symmetry_number": 2}, "SiH3F": {"spin": "singlet", "reacting_bonds": ["Si–F 1.61 Å, order 1.06"], "charges_e": ["Si +0.43"], "dipole_D": 1.32, "symmetry_number": 3}}, "reaction_enthalpy_at_298_K_kJ_mol": {"ωB97M-V": -67.3, "PW6B95-D3(BJ)": -62.4, "PBE0-D3(BJ)": -50.6, "r²SCAN-D4": -43.5, "CCSD(T)": -72.0, "range": "28.5 kJ/mol, 48% of their mean size", "signs": "agree"}, "of_which_zero_point_kJ_mol": 2.4, "reaction_entropy_at_298_K_J_mol_K": 3.9, "ωB97M-V_reaction_free_energy_at_1_bar_kJ_mol": {"100 °C": -68.6, "200 °C": -68.6, "300 °C": -68.6, "400 °C": -68.5}, "paths": [{"whole_spin": "doublet", "tries": 216, "path": "The lowest found. A lower one may exist.", "stages": [{"saddle_between": "an intermediate with both the old and the new bonds and the products' complex, by descents in DFT", "imaginary_mode_cm-1": "246i", "enthalpy_over_the_free_reactants_at_298_K_kJ_mol": {"ωB97M-V": 27.4, "PW6B95-D3(BJ)": 11.5, "PBE0-D3(BJ)": 24.7, "r²SCAN-D4": 22.4, "range": "15.9 kJ/mol, 74% of their mean size", "signs": "agree"}, "of_which_zero_point_kJ_mol": 12.2, "entropy_at_298_K_J_mol_K": -184.9, "parting": ["Mo–F 2.31 Å, order 0.21", "Si–Si 2.50 Å, order 0.47"], "forming": ["Mo–Si 2.51 Å, order 0.81", "Si–F 1.64 Å, order 0.91"], "other_bonds_between_the_two": ["Mo–H 1.85 Å, order 0.42", "Mo–Si 3.04 Å, order 0.22"], "charge_on_the_first_reactants_atoms_e": -0.36, "spin_on_them": 1.07, "structure_Å": "Mo 0.00 0.00 0.00; F -1.21 0.98 -1.06; F 0.17 0.99 1.54; F -1.35 -0.99 0.84; F 1.29 -1.37 0.20; F -0.64 -1.56 -1.58; Si 1.70 0.66 -1.72; H 1.31 1.28 -0.28; H 1.53 1.81 -2.63; H 3.10 0.24 -1.52; Si 0.27 -1.05 -2.84; H 1.70 -0.42 -3.13; H -0.57 -0.15 -3.65; H 0.65 -2.35 -3.42"}]}], "rates": {"°C": [100, 200, 300, 400], "log10_rate_constant_cm3_per_molecule_and_s": {"ωB97M-V": [-19.9, -18.9, -18.2, -17.7], "PW6B95-D3(BJ)": [-17.7, -17.1, -16.8, -16.5], "PBE0-D3(BJ)": [-19.5, -18.6, -18.0, -17.5], "r²SCAN-D4": [-19.2, -18.3, -17.8, -17.3], "range": [2.2, 1.8, 1.4, 1.2]}, "ωB97M-V_log10_chance_per_collision": [-10.4, -9.5, -8.8, -8.3], "ωB97M-V_limited_at_300_°C_by": "a saddle", "ωB97M-V_tunnelling_factor_at_the_highest_saddle": [1.0, 1.0, 1.0, 1.0]}, "doubts": ["Some of these results are doubtful; see the notes after them."], "notes_on_the_results": {"doubts": ["In DFT the doublet path stops at an intermediate, and the rest of the way wasn't followed, so a higher saddle may have been missed."]}, "run_times": ["search over shapes, conformers and spins, with the learned potential OrbMol-v2, 4 runs (5 to 9 atoms): 13 to 21 s each on 4 vCPUs (AMD EPYC, Intel Xeon).", "ωB97X-D3(BJ) relaxations and vibrations, and single points in four functionals, in PySCF (6 atoms): 1,001 s on 16 vCPUs (AMD EPYC).", "ωB97X-D3(BJ) relaxations and vibrations, and single points in four functionals, in PySCF, 2 runs (5 to 8 atoms): 30 to 60 s each on 4 vCPUs (AMD EPYC).", "ωB97X-D3(BJ) relaxations and vibrations, and single points in four functionals, in PySCF (9 atoms): 997 s on 8 vCPUs (AMD EPYC).", "search for a reaction's path, with the learned potential OrbMol-v2, 2 runs (14 atoms): 350 to 750 s each on 16 vCPUs (AMD EPYC).", "ωB97X-D3(BJ) saddle search and vibrations, and single points in four functionals, in PySCF (14 atoms): 3,416 s on 16 vCPUs (AMD EPYC).", "CCSD(T) in a triple-zeta basis, and MP2 in that and a quadruple-zeta one, in PySCF, 2 runs (6 to 9 atoms): 2,412 to 4,152 s each on 16 vCPUs (AMD EPYC).", "CCSD(T) in a triple-zeta basis, and MP2 in that and a quadruple-zeta one, in PySCF, 2 runs (5 to 8 atoms): 18 to 59 s each on 4 vCPUs (AMD EPYC)."]}